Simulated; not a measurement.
{"property": "segregation of a dopant, solute or vacancy to a planar fault", "host": "GaN", "host_structure": "wurtzite", "fault": "prismatic stacking fault on (1 1 -2 0), with a shift of 1/2[1 -1 0 1]", "guest": "In on a site of Ga, neutral", "series": ["Guests on sites of Ga at the prismatic stacking fault on (1 1 -2 0), with a shift of 1/2[1 -1 0 1] in wurtzite GaN"], "definition": "A segregation energy is that of the cell with the guest at a site, less that with it at the reference, 12.0 Å from the fault's middle. A negative one means that the fault binds the guest. The record is for this charge alone, which needn't be the stable one.", "method": "r²SCAN, with plane waves and PAW, in a fixed periodic cell of 240 sites, in which the faults lie 24 Å apart and the guest 10.4 Å from its images. The learned potential PET-MAD, which knows no charge, relaxed 24 starts, with the guest or its neighbours pushed off each site. r²SCAN relaxed every atom, from each ideal site, shaken and without symmetry. The plane waves faded out smoothly about a cutoff of 510 eV, with Gaussian smearing of 0.01 eV, and energies are taken to zero width. The k-mesh was 2×2×1, shifted off Γ. The DFT code's search for lower electronic states ran on each final structure, and included magnetic ones. HSE06 and PBEsol repeated the main sites as single points on r²SCAN's structures, at 480 and 480 eV. The structures were scaled by 1.000 for PBEsol, which brings the pure host to that functional's own volume. There is no spin–orbit coupling, and no vibration or temperature. Neighbours are listed out to 2.37 Å, or to 1.22 times the nearest one's distance if that is more.", "known_errors": "No segregation energy has been checked against a measurement. Wider or longer cells moved ten guests' energies by 0.003 eV (3%) on average, and at most by 0.019. A search with about three times the starts, and harder shakes, changed one of 32 cases drawn at random by over 0.01 eV: an interstitial H, by 0.08. None of those guests had a lone pair.", "segregation_energy_on_the_site_nearest_the_fault's_middle_eV": {"r2SCAN": -0.132, "HSE06": -0.105, "PBEsol": -0.116}, "agreement": "The methods agree on the sign. They span 0.027, or 23% of their mean size.", "sites": [{"height_ang": 0.92, "segregation_energy_eV": {"r2SCAN": -0.132, "HSE06": -0.105, "PBEsol": -0.116}, "r2SCAN": {"without_the_guest": {"neighbours_ang": "1 N at 1.914, 1 N at 1.942, 1 N at 1.960, 1 N at 2.017", "bader_charge_e": 1.65}, "neighbours_ang": "1 N at 2.069, 1 N at 2.105, 1 N at 2.117, 1 N at 2.234", "move_off_the_site_ang": 0.12, "bader_charge_e": 1.56, "gap_on_a_mesh_that_misses_the_band_edges_eV": 3.14}}, {"height_ang": 2.47, "segregation_energy_eV": {"r2SCAN": 0.169, "HSE06": 0.165, "PBEsol": 0.157}, "r2SCAN": {"without_the_guest": {"neighbours_ang": "1 N at 1.902, 1 N at 1.936, 1 N at 1.945, 1 N at 1.954", "bader_charge_e": 1.68}, "neighbours_ang": "1 N at 2.059, 1 N at 2.099, 1 N at 2.104, 1 N at 2.114", "move_off_the_site_ang": 0.02, "bader_charge_e": 1.6, "gap_on_a_mesh_that_misses_the_band_edges_eV": 3.14}}, {"height_ang": 4.07, "segregation_energy_eV": {"r2SCAN": -0.005}, "r2SCAN": {"without_the_guest": {"neighbours_ang": "2 N at 1.945, 2 N at 1.950", "bader_charge_e": 1.67}, "neighbours_ang": "2 N at 2.107, 2 N at 2.113", "move_off_the_site_ang": 0.01, "bader_charge_e": 1.58, "gap_on_a_mesh_that_misses_the_band_edges_eV": 3.15}}, {"height_ang": 5.66, "segregation_energy_eV": {"r2SCAN": 0.005}, "r2SCAN": {"without_the_guest": {"neighbours_ang": "3 N at 1.945, 1 N at 1.954", "bader_charge_e": 1.67}, "neighbours_ang": "3 N at 2.107, 1 N at 2.117", "move_off_the_site_ang": 0.01, "bader_charge_e": 1.58, "gap_on_a_mesh_that_misses_the_band_edges_eV": 3.16}}, {"height_ang": -10.44, "segregation_energy_eV": {"r2SCAN": -0.001}, "r2SCAN": {"without_the_guest": {"neighbours_ang": "3 N at 1.946, 1 N at 1.953", "bader_charge_e": 1.67}, "neighbours_ang": "3 N at 2.107, 1 N at 2.117", "move_off_the_site_ang": 0.01, "bader_charge_e": 1.58, "gap_on_a_mesh_that_misses_the_band_edges_eV": 3.18}}, {"height_ang": 12.03, "role": "the reference", "stands_at_eV": 0.0, "r2SCAN": {"without_the_guest": {"neighbours_ang": "3 N at 1.946, 1 N at 1.953", "bader_charge_e": 1.67}, "neighbours_ang": "3 N at 2.107, 1 N at 2.117", "move_off_the_site_ang": 0.01, "bader_charge_e": 1.58, "gap_on_a_mesh_that_misses_the_band_edges_eV": 3.18}}], "relaxation_volume_at_the_reference_from_the_cell's_pressure_r2SCAN_ang3": 7.6, "clean_fault_r2SCAN": {"energy_mJ_per_m2": 1021, "expansion_along_the_normal_ang": 0.185, "volume_for_each_site_ang3": 11.47}, "perfect_crystal_r2SCAN": {"space_group": "P6_3mc (186)", "unstrained_cell_to_which_the_indices_refer": {"a_ang": 3.184, "b_ang": 3.184, "c_ang": 5.184, "alpha": 90.0, "beta": 90.0, "gamma": 120.0}, "bulk_modulus_at_fixed_shape_and_sites_GPa": 197, "unstrained_gap_eV": 2.37}, "structures_r2SCAN": {"about": "The atoms are those nearest the guest, in Å from it, with z along the fault's normal.", "cell_ang": [[10.369, 0.0, 0.0], [0.0, 11.029, 0.0], [-2.592, 0.0, 24.063]], "at_a_height_of_0.92_ang": ["In 0.000 0.000 0.000", "N 0.677 0.876 1.748", "N 0.679 -0.154 -1.987", "N -2.116 -0.054 0.004", "N 0.657 -2.135 -0.039", "Ga -0.018 -2.027 -1.864", "Ga -0.026 2.658 1.622", "Ga 2.601 0.820 1.600", "N 3.190 -0.080 0.010", "Ga -2.664 0.823 1.588", "Ga 2.604 -0.148 -1.878", "Ga -0.034 -0.133 3.220", "Ga -2.654 -0.124 -1.863", "Ga 2.578 -2.015 0.001", "Ga -2.639 -1.981 0.012", "Ga -0.026 -2.916 1.550", "N -1.967 -2.023 -1.836", "N 0.624 3.469 0.019", "Ga -0.028 0.791 -3.450"], "at_the_reference": ["In 0.000 0.000 0.000", "N 0.682 0.993 1.729", "N 0.682 0.993 -1.729", "N 0.682 -1.994 0.000", "N -2.117 0.001 0.000", "N 3.197 0.001 0.000", "Ga 2.614 -1.870 0.000", "Ga 2.614 0.935 1.622", "Ga 2.614 0.935 -1.621", "Ga -0.006 -2.796 -1.609", "Ga -0.006 2.788 -1.624", "Ga -0.006 2.787 1.623", "Ga -2.639 -1.858 0.000", "Ga -0.006 -2.797 1.609", "Ga -2.639 0.929 1.611", "Ga -2.638 0.929 -1.611", "Ga -0.006 0.007 -3.231", "Ga -0.006 0.007 3.231"]}, "run_times": ["r²SCAN relaxation of the perfect crystal, in the DFT code (4 atoms): 12 s on 8 vCPUs (AMD EPYC).", "a search of a boundary's structures on the learned potential PET-MAD (60 atoms): 46 s on 16 vCPUs (AMD EPYC).", "r²SCAN relaxation of a fault, with single points of it and of the perfect crystal, in the DFT code (60 atoms): 368 s on 16 vCPUs (AMD EPYC).", "a search of a guest's sites and forms on the learned potential PET-MAD (240 atoms): 188 s on 16 vCPUs (AMD EPYC).", "r²SCAN runs of the wide cell without a guest, in the DFT code, 2 runs (240 atoms): 43 to 142 s each on 16 vCPUs (AMD EPYC, Intel Xeon).", "r²SCAN relaxation and single point of a guest at one site, in the DFT code, 6 runs (240 atoms): 414 to 684 s each on 16 vCPUs (AMD EPYC, Intel Xeon).", "HSE06 single points on r²SCAN's structures, in the DFT code (240 atoms): 3,681 s on 32 vCPUs (AMD EPYC 9755).", "PBEsol search for the perfect crystal's volume, in the DFT code (4 atoms): 4 s on 8 vCPUs (AMD EPYC).", "PBEsol single points on r²SCAN's structures, in the DFT code, 3 runs (240 atoms): 319 to 439 s each on 16 vCPUs (AMD EPYC 9755, Intel Xeon)."]}